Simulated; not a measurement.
{"title": "Diffusion of Nb through TaB₂, as an interstitial", "series": ["Guests in TaB₂, between the sites", "Nb in conducting borides, oxides and phosphides, between the sites"], "method": "Plane-wave PAW DFT in our DFT code, in a neutral periodic cell of the ideal crystal, of fixed size, at 0 K, with no zero-point energy or spin–orbit coupling. The learned potential PET-OMat-S 1.0 proposed starting structures, and gives none of the values. r²SCAN relaxed them with quicker settings: a 2×2×2 k-mesh, a smearing of 0.2 eV, coarser grids, larger cores for a host's late metals, and plane waves that fade out around 390 eV. r²SCAN's energies are single points at those structures, on a 6×6×5 mesh (interpolated from a coarser one) with that cutoff at 390 eV and a search for lower electronic and magnetic states, and are extrapolated from a smearing of 0.1 eV to none. PBEsol, RPBE and optB86b-vdW gave single points on the coarse mesh, with spin only where r²SCAN has moments and with those structures stretched to each one's own lattice, and take r²SCAN's correction for the mesh. Tantalum has 13 valence electrons.", "search": "The potential found 48 forms and tried 171 paths between them. r²SCAN then made 51 relaxations, screened the saddles that could matter by single points, and made 56 climbing-image elastic bands, from bent starts. No saddle's vibrations were calculated. The search lets the guest push out a host atom that stays near, but adds no other defect to the ideal crystal. This is diffusion through the perfect lattice, while in a real film grain boundaries are often much faster.", "definitions": "The migration barrier is the highest saddle of the lowest path found on which the guest can travel without end, over the defect's lowest form. The highest saddle over the guest's own element is the solution energy plus the barrier. The guest comes from body-centred cubic Nb. A relaxation volume is by how much the defect would swell the crystal at a fixed shape (which the bulk modulus also assumes), and directions are on the conventional cell's three axes.", "known_errors": "Interstitials' barriers in compounds haven't been checked against measurements. In tests, a final mesh 1.6 times as dense moved 9 barriers by 0.01 eV on average (0.4% of their size, and 0.03 eV at most), and 21 vacancies' formation energies by 0.03 eV on average (1.4% of their size, and 0.13 eV at most). Cells of twice the size moved 14 barriers by 0.09 eV on average (3.0% of their size, and 0.39 eV at most), and 12 vacancies' formation energies by 0.07 eV on average (2.3% of their size, and 0.29 eV at most). VASP in our DFT code's place moved 7 barriers by 0.01 eV on average (0.3% of their size, and 0.02 eV at most), and 4 vacancies' formation energies by 0.01 eV on average (0.3% of their size, and 0.02 eV at most). The search can miss a lower path or form. Of 53 routes that a test searched again, twice as hard and with other potentials, 4 ended with a saddle or a resting form over 0.1 eV lower, and 2 with one that much higher, by up to 23% of the barrier. ", "host": {"name": "TaB₂", "structure": "AlB₂ type", "space_group": "P6/mmm (191)", "r²SCAN lattice constants, Å": [3.09, 3.09, 3.304], "r²SCAN bulk modulus, GPa": 315, "supercell": "192 sites, at least 12.36 Å from their images", "formation energy, eV per atom": {"r²SCAN": -0.68, "PBEsol": -0.71, "RPBE": -0.63, "optB86b-vdW": -0.66}, "r²SCAN mean Bader charges, e": {"Ta": 1.53, "B": -0.76}}, "values": {"migration barrier, eV": {"r²SCAN": 1.37, "PBEsol": 1.16, "RPBE": 1.2, "optB86b-vdW": 1.18}, "solution energy, eV": {"r²SCAN": 11.06, "PBEsol": 11.5, "RPBE": 10.49, "optB86b-vdW": 10.8}, "highest saddle over the guest's own element, eV": {"r²SCAN": 12.43, "PBEsol": 12.66, "RPBE": 11.69, "optB86b-vdW": 11.97}, "directions": "That barrier is for travel within the (0 0 1) plane or any equivalent.", "migration barrier in all three dimensions (an upper bound), eV": {"r²SCAN": 2.5, "PBEsol": 1.98, "RPBE": 2.46, "optB86b-vdW": 2.27}, "with the guest never resting on a host atom's site": {"lowest such form over the lowest of all, eV": {"r²SCAN": 0.09, "PBEsol": 0.08, "RPBE": 0.08, "optB86b-vdW": 0.1}, "migration barrier from that form, eV": {"r²SCAN": 2.41, "PBEsol": 1.9, "RPBE": 2.37, "optB86b-vdW": 2.17}}, "agreement": "r²SCAN, PBEsol, RPBE and optB86b-vdW put the migration barrier from 1.16 to 1.37 eV, a spread of 15% of r²SCAN's value."}, "rates": {"about": "Each is log₁₀ of a rate in s⁻¹, as ν exp(−E/kT) with that functional's energy. ν is 20 THz, the frequency in a sine-shaped well of the limiting hop's r²SCAN height, length and mass. That leaves out the entropy and the number of equivalent hops, which can add two or more decades, and an error of 0.1 eV is 0.75 decades at 400 °C.", "one interstitial's passages over the highest saddle": {"100 °C": {"r²SCAN": -5.2, "PBEsol": -2.4, "RPBE": -2.9, "optB86b-vdW": -2.6}, "400 °C": {"r²SCAN": 3.1, "PBEsol": 4.6, "RPBE": 4.3, "optB86b-vdW": 4.5}, "800 °C": {"r²SCAN": 6.9, "PBEsol": 7.9, "RPBE": 7.7, "optB86b-vdW": 7.8}}}, "the lowest form, in r²SCAN": {"form": "The guest is on a site of Ta, 0.2 Å from its centre. Empty or shared sites: B (2.6 Å from the guest), B (2.6 Å from the guest), B (4.0 Å from the guest), B (5.1 Å from the guest). An atom of B (2.2 Å from the guest) lies off the sites, 1.54 Å from an atom of B. An atom of B (3.2 Å from the guest) lies off the sites, 1.54 Å from an atom of B. An atom of Ta (3.3 Å from the guest) lies off the sites, 2.31 Å from an atom of B. An atom of B (4.8 Å from the guest) lies off the sites, 1.54 Å from an atom of B. An atom of B (5.4 Å from the guest) lies off the sites, 1.54 Å from an atom of B.", "guest's nearest atoms' distances, Å": {"B": [2.18, 2.33, 2.34, 2.34, 2.37, 2.4, 2.45, 2.5, 2.51, 2.55, 2.55]}, "guest's moment, μB": 0.0, "relaxation volume, Å³": 33.1, "atoms around the guest (x y z from it, Å)": "B -0.01 1.90 -1.07; B 0.03 -1.77 1.51; B -1.53 -0.89 1.52; B 1.59 -0.86 1.49; B -1.51 0.92 1.58; B 1.61 0.93 1.51; B 0.08 1.82 1.64; B 0.00 -1.68 -1.85; B 1.51 -0.77 -1.85; B 1.41 1.05 -1.85; B -1.57 -0.79 -1.85; Ta -1.51 -2.64 -0.22; Ta 1.57 -2.62 -0.18; Ta -3.12 -0.07 -0.03; Ta 3.12 0.04 -0.19; Ta 0.04 0.02 3.13; Ta -1.45 2.83 0.29; Ta 1.63 2.78 0.04; B -0.01 1.89 -2.61; Ta -2.17 1.58 -1.84"}, "the highest saddle, in r²SCAN": {"on a hop in which": "an atom of B moves 0.81 Å", "that atom's nearest atoms' distances, Å": {"B": [1.64, 1.91], "Nb": [2.05], "Ta": [2.06, 2.06]}, "guest's nearest atoms' distances, Å": {"B": [2.03, 2.05, 2.1, 2.12], "Ta": [2.64]}, "guest's Bader charge, e": 0.43, "guest's Bader volume, Å³": 12.0, "guest's moment, μB": 0.0, "relaxation volume, Å³": 30.1, "atoms around the guest (x y z from it, Å)": "B -1.69 1.05 0.40; B -1.03 0.63 -1.66; B 0.17 -2.09 0.10; B 1.89 0.95 0.11; Ta -1.50 -1.38 -1.68; Ta -1.48 -0.96 1.97; Ta 0.13 1.83 1.94; Ta 1.84 -1.02 -1.64; Ta 0.45 2.06 -1.64; Ta 1.76 -0.97 1.85; B -2.96 -0.06 0.21; B 0.13 -0.04 -3.02; B -1.39 2.70 0.21; B -1.39 -2.81 0.17; B 1.77 2.68 0.17; B 1.73 -2.78 0.12; B 3.31 -0.04 0.12; B -2.91 -1.85 0.17; B 0.16 -0.05 3.45"}, "path": {"about": "Energies here are r²SCAN's with the quicker settings, over form A, which is the lowest with the final ones. These hops can be repeated without end, and each round advances the guest by 1.55 Å along [0 1 0] on average.", "forms": {"A": {"energy, eV": 0.0, "form": "The guest is on a site of Ta, 0.2 Å from its centre. Empty or shared sites: B (2.6 Å from the guest), B (2.6 Å from the guest), B (4.0 Å from the guest), B (5.1 Å from the guest). An atom of B (2.2 Å from the guest) lies off the sites, 1.54 Å from an atom of B. An atom of B (3.2 Å from the guest) lies off the sites, 1.54 Å from an atom of B. An atom of Ta (3.3 Å from the guest) lies off the sites, 2.31 Å from an atom of B. An atom of B (4.8 Å from the guest) lies off the sites, 1.54 Å from an atom of B. An atom of B (5.4 Å from the guest) lies off the sites, 1.54 Å from an atom of B."}, "B": {"energy, eV": 0.09, "form": "The guest lies off the sites, 0.92 Å from the nearest. Empty or shared sites: B (0.9 Å from the guest), B (0.9 Å from the guest), B (2.2 Å from the guest), B (2.2 Å from the guest). An atom of B (2.3 Å from the guest) lies off the sites, 1.54 Å from an atom of B. An atom of B (2.3 Å from the guest) lies off the sites, 1.54 Å from an atom of B. An atom of B (2.3 Å from the guest) lies off the sites, 1.54 Å from an atom of B. An atom of B (2.3 Å from the guest) lies off the sites, 1.54 Å from an atom of B."}, "C": {"energy, eV": 0.67, "form": "The guest lies off the sites, 0.84 Å from the nearest. Empty or shared sites: B (0.8 Å from the guest), B (1.0 Å from the guest), B (2.2 Å from the guest). An atom of B (2.3 Å from the guest) lies off the sites, 1.53 Å from an atom of B. An atom of B (2.3 Å from the guest) lies off the sites, 1.55 Å from an atom of B. An atom of B (2.4 Å from the guest) lies off the sites, 1.55 Å from an atom of B."}, "D": {"energy, eV": 0.43, "form": "The guest lies off the sites, 0.82 Å from the nearest. Empty or shared sites: B (0.8 Å from the guest), B (1.0 Å from the guest), B (2.3 Å from the guest). An atom of B (2.1 Å from the guest) lies off the sites, 1.57 Å from an atom of B. An atom of B (2.4 Å from the guest) lies off the sites, 1.58 Å from an atom of B. An atom of B (2.4 Å from the guest) lies off the sites, 1.58 Å from an atom of B."}, "E": {"energy, eV": 0.47, "form": "The guest lies off the sites, 0.89 Å from the nearest. Empty or shared sites: B (0.9 Å from the guest), B (0.9 Å from the guest), B (2.3 Å from the guest). An atom of B (2.2 Å from the guest) lies off the sites, 1.66 Å from an atom of B. An atom of B (2.4 Å from the guest) lies off the sites, 1.59 Å from an atom of B. An atom of B (2.4 Å from the guest) lies off the sites, 1.59 Å from an atom of B."}, "F": {"energy, eV": 0.94, "form": "The guest lies off the sites, 0.7 Å from the nearest. Empty or shared sites: B (0.7 Å from the guest), B (1.1 Å from the guest). An atom of B (2.1 Å from the guest) lies off the sites, 1.65 Å from an atom of B. An atom of B (2.2 Å from the guest) lies off the sites, 1.65 Å from an atom of B."}, "G": {"energy, eV": 0.87, "form": "The guest is on a site of B, 0.08 Å from its centre. An atom of B (2.0 Å from the guest) lies off the sites, 1.65 Å from an atom of B."}, "H": {"energy, eV": 1.15, "form": "The guest is on a site of B, 0.46 Å from its centre. An atom of B (2.1 Å from the guest) lies off the sites, 1.58 Å from an atom of B."}, "I": {"energy, eV": 1.16, "form": "The guest is on a site of B, 0.42 Å from its centre. An atom of B (2.1 Å from the guest) lies off the sites, 1.6 Å from an atom of B."}}, "hops": [{"from": "B", "to": "C", "in which": "an atom of B moves 1.56 Å", "top, eV": 1.16}, {"from": "C", "to": "D", "in which": "an atom of B moves 0.81 Å and an atom of B moves 0.8 Å", "top, eV": 0.89}, {"from": "D", "to": "E", "in which": "an atom of B moves 1.62 Å and an atom of B moves 1.6 Å", "top, eV": 1.33}, {"from": "E", "to": "F", "in which": "an atom of B moves 1.74 Å", "top, eV": 1.35}, {"from": "F", "to": "G", "in which": "an atom of B moves 0.8 Å", "top, eV": 1.09}, {"from": "G", "to": "H", "in which": "an atom of B moves 0.81 Å", "top, eV": 1.46}, {"from": "H", "to": "I", "in which": "an atom of B moves 1.01 Å", "top, eV": 1.4}, {"from": "I", "to": "I", "in which": "an atom of Ta moves 0.63 Å, an atom of Ta moves 0.63 Å and the guest moves 0.62 Å", "top, eV": 1.26}, {"from": "I", "to": "H", "in which": "an atom of B moves 1.01 Å", "top, eV": 1.4}, {"from": "H", "to": "G", "in which": "an atom of B moves 0.81 Å", "top, eV": 1.46}, {"from": "G", "to": "F", "in which": "an atom of B moves 0.8 Å", "top, eV": 1.09}, {"from": "F", "to": "E", "in which": "an atom of B moves 1.74 Å", "top, eV": 1.35}, {"from": "E", "to": "D", "in which": "an atom of B moves 1.62 Å and an atom of B moves 1.6 Å", "top, eV": 1.33}, {"from": "D", "to": "C", "in which": "an atom of B moves 0.81 Å and an atom of B moves 0.8 Å", "top, eV": 0.89}, {"from": "C", "to": "B", "in which": "an atom of B moves 1.56 Å", "top, eV": 1.16}]}, "notes_on_the_results": {"doubts": ["In r²SCAN this ideal crystal would gain by forming vacancies at any chemical potentials, so a real one probably differs from it, and nothing is given for an equilibrium."]}, "run_times": ["r²SCAN relaxation of the perfect supercell, in our DFT code (192 atoms): 106 s on 16 vCPUs (AMD EPYC).", "r²SCAN single points at the full cutoff, on the fine mesh with a search for lower electronic states, and on the coarse mesh, in our DFT code (192 atoms): 793 s on 16 vCPUs (AMD EPYC).", "single points in PBEsol, RPBE, optB86b-vdW, in our DFT code (192 atoms): 202 s on 8 vCPUs (AMD EPYC).", "relaxations of a reference crystal or molecule in each functional, in our DFT code, 8 runs (1 to 36 atoms): 5 to 49 s each on 8 vCPUs (AMD EPYC).", "a search for forms and paths with the learned potential PET-OMat-S 1.0, which only proposes structures (193 atoms): 3,701 s on 8 vCPUs (Intel Xeon).", "a stretch of the search for the lowest path, which is many r²SCAN relaxations and elastic bands, in our DFT code (193 atoms): 1,740 s on one H100.", "r²SCAN single points at the full cutoff, on the fine mesh with a search for lower electronic states, and on the coarse mesh, in our DFT code, 9 runs (193 atoms): 32 to 44 s each on one H100.", "single points in PBEsol, RPBE, optB86b-vdW, in our DFT code (193 atoms): 87 s on one H100."]}